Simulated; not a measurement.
{"material": "P2₁2₁2₁ BaSiO₃(001) on Fm-3m CrN(100)", "family": "junctions of semiconductors and insulators", "design": {"substrate": "CrN", "film": "BaSiO3", "fit": 1}, "method": "One abrupt interface between two stoichiometric slabs in vacuum, at 0 K, with the film strained to the substrate. Indices are on the axes of each space group's standard setting. Each crystal was relaxed beforehand in r²SCAN+rVV10 in VASP. The learned potential PET-MAD ranked its faces and endings, and with D3 chose the arrangement, and but for magnetic metals and some other magnets set the film's thinning and inner displacements and each slab's far face, which DFT holds as they are. r²SCAN+rVV10 in our DFT code (PAW, 480 eV, dipole correction) relaxed up to 6 Å on each side of the interface, and the same atoms of each slab alone, for up to three pairs of endings. The values are those of the pair with the highest work of separation less the cost of its two cuts, which is the potential's less what the bare slabs gain in DFT. Band edges are those of the unstrained bulk crystals in HSE06, plus any spin–orbit shift from r²SCAN in VASP, lined up by the atoms' potentials in each slab's middle, and followed to the interface along any field there.", "check_against_measurements": {"summary": "The valence offsets were compared with published measurements on 103 pairs, whatever face was measured, and the conduction offsets on 40, many of them derived from measured gaps. They were 0.91 and 0.93 eV off (root mean square). Half of the valence offsets were within 0.38 eV, but 19 missed by over 1 eV, and the worst by 3.9 eV. Sorted afterwards, those with a face that is said to be made neutral by a partly filled plane, or with a warning of a field, did no better than predicting no change, and those with a gap of over 6 eV were about 1.2 eV off. The work and the dipole are unchecked. About a fifth of the library was added after this comparison: most of its magnets, ordered alloys and semimetals, every crystal of over 24 atoms, and those with Pr, Nd or a noble gas.", "properties": {"valence offset": {"bar": "missed, with a mean error in a change of 0.92 eV, against a bar of 0.35 and 1.76 for predicting no change", "least_change_taken_as_resolved": "0.95 eV"}, "conduction offset": {"bar": "missed, with a mean error in a change of 0.70 eV, against a bar of 0.35 and 1.42 for predicting no change", "least_change_taken_as_resolved": "0.95 eV"}}}, "known_limit": "Our DFT code often warns that a k-mesh, which is shifted off Γ, lacks the crystal's symmetry. For 107 bulk crystals with that warning, the HSE06 gaps were within 0.1 eV of VASP's. Its effect on the slabs is untested.", "warnings": ["Real CrN has another antiferromagnetic order than this one.", "HSE06 can miss a magnet's gap by over 1 eV. It makes those of iron(III)'s and chromium(III)'s oxides too wide, and those of manganese(II)'s compounds too narrow.", "Nothing tests how far the two crystals would react in time, or whether this interface could be grown. Other faces, endings or oxygen contents can give very different values."], "substrate": {"formula": "CrN", "space_group": "Fm-3m", "lattice_lengths_A": [4.15, 4.15, 4.15], "face": "(100)", "cells_in_the_ending": 1, "outer_planes_before_relaxing": "Cr₂N₂, Cr₂N₂ at 2.1 Å", "on_the_relaxed_bare_face": "each element's outermost atom lies at a depth of 0.0 Å for N and 0.1 Å for Cr", "space_group_note": "The group is that without the spins. The cell was relaxed in a magnetic order of lower symmetry.", "hse06_gap_eV": 1.62, "r2scan_rvv10_gap_without_spin_orbit_coupling_eV": 0.29, "spin_orbit_coupling_included": false, "bare_ionisation_energy_eV": 4.92, "bare_electron_affinity_eV": 3.3}, "film": {"formula": "BaSiO3", "space_group": "P2_12_12_1", "lattice_lengths_A": [4.569, 5.577, 12.419], "face": "(001)", "cells_in_the_ending": 1, "outer_planes_before_relaxing": "O, Ba at 0.3 Å, SiO at 1.0 Å, O at 1.5 Å", "on_the_relaxed_bare_face": "each element's outermost atom lies at a depth of 0.0 Å for O, 0.3 Å for Ba and 1.0 Å for Si", "note": "The lattice lengths are the unstrained crystal's, and the bare levels the strained film's.", "hse06_gap_eV": 6.46, "r2scan_rvv10_gap_without_spin_orbit_coupling_eV": 5.34, "spin_orbit_coupling_included": true, "bare_ionisation_energy_eV": 6.42, "bare_electron_affinity_eV": -0.04}, "fit": "2 cells of BaSiO₃(001) on 3 of CrN(100), with [010] along [01-1], in 51.6 Å² and 192 atoms; the film is strained by +3.4% and −2.0% in the plane and −0.5% along its normal", "values": {"valence_offset_eV": -3.16, "conduction_offset_eV": 1.68, "work_of_separation_J_per_m2": 0.94, "shortest_distance_across_A": 2.07, "interface_dipole_eV": -1.67, "alignment": "straddling (type I), with the lower conduction edge in CrN and the higher valence edge in CrN"}, "standard_errors": {}, "definitions": {"valence_offset_eV": "The film's valence edge less the substrate's.", "conduction_offset_eV": "The film's conduction edge less the substrate's.", "work_of_separation_J_per_m2": "The energy to part the interface into two relaxed slabs, with the film still strained.", "shortest_distance_across_A": "The shortest distance between an atom of the substrate and one of the film.", "interface_dipole_eV": "How far joining raises the film's levels against the substrate's, from where a common vacuum level puts them."}, "search": ["the learned potential PET-MAD, with D3's dispersion, relaxed 32 placings, and has a work of separation of 0.73 J/m² for this one", "CrN ends, before relaxing and in one cell of its face, in Cr₂N₂, Cr₂N₂ at 2.1 Å", "BaSiO₃ ends, before relaxing and in one cell of its face, in O, Ba at 0.3 Å, SiO at 1.0 Å, O at 1.5 Å", "BaSiO₃ is chiral, and the search may have laid it in either hand", "the potential has no spin, and was given Al in place of Cr", "in the search, magnetic CrN kept its bulk's structure throughout"], "other_endings": [], "bonding": "shortest distance across 2.07 Å (O–Cr, the film's atom first); contacts within 1.17 times their covalent radii and 0.7 Å of both atoms' shortest: O–Cr 3.9 per nm² at 2.07–2.11 Å, Ba–N 5.8 per nm² at 2.72–3.06 Å, Ba–Cr 5.8 per nm² at 3.07–3.40 Å", "magnetism": ["bulk CrN is antiferromagnetic, with 2.8 µB on Cr, which came lowest from 3 collinear starts in VASP's r²SCAN before it was relaxed, by 23 meV for each magnetic atom; longer and non-collinear orders weren't tried, and the real crystal's may differ", "in our DFT code's spheres, which differ from VASP's, its magnetic atoms nearest the interface have 2.2 to 2.4 µB on Cr, against 2.3 µB on Cr at the bare face; inside the slab they have 2.3 to 2.4 µB on Cr", "CrN's cells are counted as magnetic ones, and its slab's moments needn't cancel", "with spins started as in the bulk, the joined cell has 0.0 µB, and its parts 0.0"], "moments_of_the_structures_atoms_bohr_magnetons": [2.42, -0.0, -2.42, 0.0, 2.35, 0.04, -2.35, -0.04, 2.37, -0.0, -2.37, 0.0, 2.36, -0.0, -2.37, 0.0, 2.36, 0.0, -2.36, -0.0, 2.36, 0.0, -2.36, 0.0, 2.37, 0.0, -2.37, 0.0, 2.34, 0.0, -2.34, 0.0, 2.36, -0.0, -2.36, 0.0, 2.28, -0.02, -2.33, 0.03, 2.2, -0.02, -2.16, 0.0, 2.42, -0.0, -2.42, 0.0, 2.35, 0.04, -2.35, -0.04, 2.37, -0.0, -2.37, 0.0, 2.36, -0.0, -2.36, 0.0, 2.36, 0.0, -2.37, -0.0, 2.36, 0.0, -2.36, 0.0, 2.36, 0.0, -2.37, -0.0, 2.37, 0.0, -2.36, 0.0, 2.36, 0.0, -2.36, 0.0, 2.31, -0.02, -2.35, 0.03, 2.41, -0.0, -2.28, -0.01, 2.42, -0.0, -2.42, 0.0, 2.35, 0.04, -2.35, -0.04, 2.37, -0.0, -2.37, 0.0, 2.36, -0.0, -2.36, 0.0, 2.36, 0.0, -2.36, -0.0, 2.36, -0.0, -2.36, 0.0, 2.37, 0.0, -2.37, 0.0, 2.34, 0.0, -2.34, -0.0, 2.33, 0.0, -2.33, 0.0, 2.28, -0.04, -2.32, 0.02, 2.41, -0.02, -2.29, 0.0, -0.0, 0.0, 0.0, -0.0, -0.0, 0.0, 0.0, -0.0, -0.0, 0.0, 0.0, 0.0, 0.0, -0.0, -0.0, 0.0, -0.0, 0.0, 0.0, 0.0, -0.0, 0.0, 0.0, 0.0, -0.0, 0.0, 0.0, 0.0, -0.0, 0.0, 0.0, 0.0, 0.0, 0.0, 0.0, 0.0, -0.0, -0.0, -0.0, 0.0, 0.0, -0.0, -0.0, -0.0, 0.0, 0.0, -0.0, 0.0, -0.0, 0.0, -0.0, 0.0, -0.0, 0.0, -0.0, 0.0, 0.0, 0.0, -0.0, -0.0], "structure": {"cell_A": [[0.0, 5.765, 0.0], [-8.956, 0.0, 0.0], [0.0, 0.0, 53.76]], "symbols": "Cr N Cr N Cr N Cr N Cr N Cr N Cr N Cr N Cr N Cr N Cr N Cr N Cr N Cr N Cr N Cr N Cr N Cr N Cr N Cr N Cr N Cr N Cr N Cr N Cr N Cr N Cr N Cr N Cr N Cr N Cr N Cr N Cr N Cr N Cr N Cr N Cr N Cr N Cr N Cr N Cr N Cr N Cr N Cr N Cr N Cr N Cr N Cr N Cr N Cr N Cr N Cr N Cr N Cr N Cr N Cr N Cr N Cr N Cr N Cr N Cr N Cr N Cr N Cr N Cr N Cr N O Ba O Si O O Si O Ba O O Ba O Si O O Si O Ba O O Ba O Si O O Si O Ba O O Ba O Si O O Si O Ba O O Ba O Si O O Si O Ba O O Ba O Si O O Si O Ba O", "substrate_atoms": 132, "positions_from_the_learned_potential_A": [[-2.99, 1.84, 7.21], [-4.48, 3.28, 7.21], [-2.99, 4.72, 7.21], [-4.48, 0.4, 7.21], [-4.48, 3.38, 9.29], [-2.99, 4.83, 9.29], [-4.48, 0.5, 9.29], [-2.99, 1.94, 9.29], [-2.99, 4.93, 11.36], [-4.48, 0.61, 11.36], [-2.99, 2.05, 11.36], [-4.48, 3.49, 11.36], [-4.48, 0.71, 13.43], [-2.99, 2.15, 13.43], [-4.48, 3.59, 13.43], [-2.99, 5.03, 13.43], [-2.99, 2.26, 15.5], [-4.48, 3.7, 15.5], [-2.99, 5.14, 15.5], [-4.48, 0.82, 15.5], [-4.48, 3.8, 17.58], [-2.99, 5.24, 17.58], [-4.48, 0.92, 17.58], [-2.99, 2.36, 17.58], [-2.99, 5.35, 19.65], [-4.48, 1.02, 19.65], [-2.99, 2.47, 19.65], [-4.48, 3.91, 19.65], [-4.48, 1.13, 21.72], [-2.99, 2.57, 21.72], [-4.48, 4.01, 21.72], [-2.99, 5.45, 21.72], [-2.99, 2.67, 23.79], [-4.48, 4.12, 23.79], [-2.99, 5.56, 23.79], [-4.48, 1.23, 23.79], [-4.48, 4.22, 25.86], [-2.99, 5.66, 25.86], [-4.48, 1.34, 25.86], [-2.99, 2.78, 25.86], [-5.97, -0.0, 27.94], [-4.48, 1.44, 27.94], [-5.97, 2.88, 27.94], [-4.48, 4.32, 27.94], [-0.0, 1.84, 7.21], [-1.49, 3.28, 7.21], [-0.0, 4.72, 7.21], [-1.49, 0.4, 7.21], [-1.49, 3.38, 9.29], [-0.0, 4.83, 9.29], [-1.49, 0.5, 9.29], [-0.0, 1.94, 9.29], [-0.0, 4.93, 11.36], [-1.49, 0.61, 11.36], [-0.0, 2.05, 11.36], [-1.49, 3.49, 11.36], [-1.49, 0.71, 13.43], [-0.0, 2.15, 13.43], [-1.49, 3.59, 13.43], [-0.0, 5.03, 13.43], [-0.0, 2.26, 15.5], [-1.49, 3.7, 15.5], [-0.0, 5.14, 15.5], [-1.49, 0.82, 15.5], [-1.49, 3.8, 17.58], [-0.0, 5.24, 17.58], [-1.49, 0.92, 17.58], [-0.0, 2.36, 17.58], [-0.0, 5.35, 19.65], [-1.49, 1.02, 19.65], [-0.0, 2.47, 19.65], [-1.49, 3.91, 19.65], [-1.49, 1.13, 21.72], [-0.0, 2.57, 21.72], [-1.49, 4.01, 21.72], [-0.0, 5.45, 21.72], [-0.0, 2.67, 23.79], [-1.49, 4.12, 23.79], [0.0, 5.56, 23.79], [-1.49, 1.23, 23.79], [-1.49, 4.22, 25.86], [0.0, 5.66, 25.86], [-1.49, 1.34, 25.86], [-0.0, 2.78, 25.86], [-2.99, -0.0, 27.94], [-1.49, 1.44, 27.94], [-2.99, 2.88, 27.94], [-1.49, 4.32, 27.94], [-5.97, 1.84, 7.21], [-7.46, 3.28, 7.21], [-5.97, 4.72, 7.21], [-7.46, 0.4, 7.21], [-7.46, 3.38, 9.29], [-5.97, 4.83, 9.29], [-7.46, 0.5, 9.29], [-5.97, 1.94, 9.29], [-5.97, 4.93, 11.36], [-7.46, 0.61, 11.36], [-5.97, 2.05, 11.36], [-7.46, 3.49, 11.36], [-7.46, 0.71, 13.43], [-5.97, 2.15, 13.43], [-7.46, 3.59, 13.43], [-5.97, 5.03, 13.43], [-5.97, 2.26, 15.5], [-7.46, 3.7, 15.5], [-5.97, 5.14, 15.5], [-7.46, 0.82, 15.5], [-7.46, 3.8, 17.58], [-5.97, 5.24, 17.58], [-7.46, 0.92, 17.58], [-5.97, 2.36, 17.58], [-5.97, 5.35, 19.65], [-7.46, 1.02, 19.65], [-5.97, 2.47, 19.65], [-7.46, 3.91, 19.65], [-7.46, 1.13, 21.72], [-5.97, 2.57, 21.72], [-7.46, 4.01, 21.72], [-5.97, 5.45, 21.72], [-5.97, 2.67, 23.79], [-7.46, 4.12, 23.79], [-5.97, 5.56, 23.79], [-7.46, 1.23, 23.79], [-7.46, 4.22, 25.86], [-5.97, 5.66, 25.86], [-7.46, 1.34, 25.86], [-5.97, 2.78, 25.86], [0.0, 0.0, 27.94], [-7.46, 1.44, 27.94], [-8.96, 2.88, 27.94], [-7.46, 4.32, 27.94], [-1.53, 4.07, 46.55], [-8.33, 2.53, 46.27], [-1.55, 1.04, 45.83], [-1.84, 5.26, 45.53], [-7.95, 5.19, 45.15], [-1.24, 4.9, 44.0], [-8.58, 4.72, 43.69], [-8.29, 3.14, 43.47], [-1.62, 1.7, 42.84], [-8.23, 5.73, 42.5], [-1.46, 2.87, 40.48], [-8.11, 4.58, 40.17], [-1.44, 0.25, 39.6], [-1.16, 1.8, 39.32], [-8.5, 1.94, 38.96], [-1.78, 2.26, 37.85], [-7.87, 2.4, 37.49], [-8.16, 3.96, 37.21], [-1.39, 5.39, 36.64], [-8.18, 1.34, 36.32], [-1.58, 4.14, 34.38], [-8.33, 2.55, 34.05], [-1.48, 0.98, 33.54], [-1.86, 5.21, 33.22], [-7.88, 5.29, 32.53], [-1.23, 4.64, 31.81], [-8.66, 4.7, 31.18], [-8.24, 3.16, 30.97], [-1.59, 1.75, 30.78], [-8.66, 0.0, 30.0], [-6.01, 4.07, 46.55], [-3.85, 2.53, 46.27], [-6.03, 1.04, 45.83], [-6.32, 5.26, 45.53], [-3.47, 5.19, 45.15], [-5.71, 4.9, 44.0], [-4.1, 4.72, 43.69], [-3.81, 3.14, 43.47], [-6.1, 1.7, 42.84], [-3.75, 5.73, 42.5], [-5.94, 2.87, 40.48], [-3.63, 4.58, 40.17], [-5.92, 0.25, 39.6], [-5.63, 1.8, 39.32], [-4.02, 1.94, 38.96], [-6.26, 2.26, 37.85], [-3.39, 2.4, 37.49], [-3.68, 3.96, 37.21], [-5.87, 5.39, 36.64], [-3.7, 1.34, 36.32], [-6.05, 4.21, 34.13], [-3.84, 2.52, 34.04], [-6.01, 1.09, 33.39], [-6.3, 5.32, 33.0], [-3.46, 5.19, 32.8], [-5.6, 5.0, 31.51], [-3.95, 4.73, 31.25], [-3.8, 3.14, 31.15], [-6.07, 1.86, 30.77], [-3.39, 5.73, 30.14]], "relaxed_positions_A": [[-2.99, 1.84, 7.21], [-4.48, 3.28, 7.21], [-2.99, 4.72, 7.21], [-4.48, 0.4, 7.21], [-4.48, 3.38, 9.29], [-2.99, 4.83, 9.29], [-4.48, 0.5, 9.29], [-2.99, 1.94, 9.29], [-2.99, 4.93, 11.36], [-4.48, 0.61, 11.36], [-2.99, 2.05, 11.36], [-4.48, 3.49, 11.36], [-4.48, 0.71, 13.43], [-2.99, 2.15, 13.43], [-4.48, 3.59, 13.43], [-2.99, 5.03, 13.43], [-2.99, 2.26, 15.5], [-4.48, 3.7, 15.5], [-2.99, 5.14, 15.5], [-4.48, 0.82, 15.5], [-4.48, 3.8, 17.58], [-2.99, 5.24, 17.58], [-4.48, 0.92, 17.58], [-2.99, 2.36, 17.58], [-2.99, 5.35, 19.65], [-4.48, 1.02, 19.65], [-2.99, 2.47, 19.65], [-4.48, 3.91, 19.65], [-4.48, 1.13, 21.72], [-2.99, 2.57, 21.72], [-4.48, 4.01, 21.72], [-2.99, 5.45, 21.72], [-2.98, 2.68, 23.78], [-4.47, 4.12, 23.77], [-2.98, 5.55, 23.8], [-4.47, 1.23, 23.77], [-4.46, 4.25, 25.82], [-2.98, 5.66, 25.91], [-4.47, 1.34, 25.84], [-2.98, 2.76, 25.89], [-5.97, -0.02, 27.75], [-4.52, 1.46, 27.9], [-5.97, 2.98, 27.71], [-4.51, 4.32, 27.86], [0.0, 1.84, 7.21], [-1.49, 3.28, 7.21], [0.0, 4.72, 7.21], [-1.49, 0.4, 7.21], [-1.49, 3.38, 9.29], [0.0, 4.83, 9.29], [-1.49, 0.5, 9.29], [0.0, 1.94, 9.29], [0.0, 4.93, 11.36], [-1.49, 0.61, 11.36], [0.0, 2.05, 11.36], [-1.49, 3.49, 11.36], [-1.49, 0.71, 13.43], [0.0, 2.15, 13.43], [-1.49, 3.59, 13.43], [0.0, 5.03, 13.43], [0.0, 2.26, 15.5], [-1.49, 3.7, 15.5], [0.0, 5.14, 15.5], [-1.49, 0.82, 15.5], [-1.49, 3.8, 17.58], [0.0, 5.24, 17.58], [-1.49, 0.92, 17.58], [0.0, 2.36, 17.58], [0.0, 5.35, 19.65], [-1.49, 1.02, 19.65], [0.0, 2.47, 19.65], [-1.49, 3.91, 19.65], [-1.49, 1.13, 21.72], [0.0, 2.57, 21.72], [-1.49, 4.01, 21.72], [0.0, 5.45, 21.72], [-0.01, 2.67, 23.78], [-1.49, 4.12, 23.79], [-0.01, 5.55, 23.8], [-1.49, 1.23, 23.79], [-1.49, 4.24, 25.92], [-0.01, 5.66, 25.9], [-1.49, 1.32, 25.91], [-0.01, 2.76, 25.89], [-3.05, -0.02, 28.05], [-1.5, 1.45, 27.98], [-3.02, 2.93, 27.84], [-1.49, 4.31, 27.96], [-5.97, 1.84, 7.21], [-7.46, 3.28, 7.21], [-5.97, 4.72, 7.21], [-7.46, 0.4, 7.21], [-7.46, 3.38, 9.29], [-5.97, 4.83, 9.29], [-7.46, 0.5, 9.29], [-5.97, 1.94, 9.29], [-5.97, 4.93, 11.36], [-7.46, 0.61, 11.36], [-5.97, 2.05, 11.36], [-7.46, 3.49, 11.36], [-7.46, 0.71, 13.43], [-5.97, 2.15, 13.43], [-7.46, 3.59, 13.43], [-5.97, 5.03, 13.43], [-5.97, 2.26, 15.5], [-7.46, 3.7, 15.5], [-5.97, 5.14, 15.5], [-7.46, 0.82, 15.5], [-7.46, 3.8, 17.58], [-5.97, 5.24, 17.58], [-7.46, 0.92, 17.58], [-5.97, 2.36, 17.58], [-5.97, 5.35, 19.65], [-7.46, 1.02, 19.65], [-5.97, 2.47, 19.65], [-7.46, 3.91, 19.65], [-7.46, 1.13, 21.72], [-5.97, 2.57, 21.72], [-7.46, 4.01, 21.72], [-5.97, 5.45, 21.72], [-5.97, 2.68, 23.76], [-7.47, 4.12, 23.77], [-5.97, 5.57, 23.76], [-7.47, 1.23, 23.77], [-7.48, 4.24, 25.82], [-5.97, 5.65, 25.82], [-7.48, 1.34, 25.84], [-5.97, 2.76, 25.81], [0.05, 0.0, 28.04], [-7.42, 1.46, 27.88], [-8.92, 2.93, 27.85], [-7.43, 4.32, 27.85], [-1.5, 4.06, 46.49], [-8.3, 2.51, 46.22], [-1.52, 1.03, 45.77], [-1.81, 5.24, 45.47], [-7.92, 5.17, 45.1], [-1.2, 4.88, 43.94], [-8.54, 4.7, 43.63], [-8.26, 3.13, 43.42], [-1.59, 1.69, 42.78], [-8.19, 5.72, 42.44], [-1.43, 2.85, 40.43], [-8.08, 4.57, 40.11], [-1.41, 0.23, 39.55], [-1.12, 1.79, 39.27], [-8.47, 1.93, 38.9], [-1.75, 2.25, 37.8], [-7.84, 2.39, 37.43], [-8.13, 3.95, 37.16], [-1.36, 5.37, 36.59], [-8.15, 1.33, 36.27], [-1.56, 4.12, 34.33], [-8.28, 2.51, 33.96], [-1.47, 0.97, 33.5], [-1.83, 5.21, 33.18], [-7.88, 5.21, 32.61], [-1.21, 4.66, 31.74], [-8.6, 4.67, 31.21], [-8.21, 3.14, 30.96], [-1.57, 1.76, 30.68], [-8.5, 0.02, 30.07], [-5.98, 4.06, 46.49], [-3.82, 2.51, 46.22], [-6.0, 1.03, 45.77], [-6.29, 5.24, 45.47], [-3.44, 5.17, 45.1], [-5.68, 4.88, 43.94], [-4.07, 4.7, 43.63], [-3.78, 3.13, 43.42], [-6.06, 1.69, 42.78], [-3.72, 5.72, 42.44], [-5.91, 2.85, 40.43], [-3.6, 4.57, 40.11], [-5.89, 0.23, 39.55], [-5.6, 1.79, 39.27], [-3.99, 1.93, 38.9], [-6.23, 2.25, 37.8], [-3.36, 2.39, 37.43], [-3.65, 3.95, 37.16], [-5.84, 5.37, 36.59], [-3.67, 1.33, 36.27], [-5.99, 4.21, 34.15], [-3.82, 2.48, 33.95], [-6.0, 1.08, 33.39], [-6.28, 5.31, 33.02], [-3.44, 5.17, 32.76], [-5.61, 4.97, 31.52], [-3.98, 4.7, 31.24], [-3.81, 3.1, 31.11], [-6.06, 1.76, 30.52], [-3.45, 5.71, 30.12]], "largest_force_eV_per_A": 0.063}, "run_times": ["structure search with the learned potential PET-MAD and D3 (192 atoms): 479 s on 16 vCPUs (AMD EPYC).", "r²SCAN+rVV10 potentials and edges of a bulk crystal in our DFT code, 2 runs (4 to 20 atoms): 5 to 14 s each on 16 vCPUs (AMD EPYC).", "HSE06 band edges of a bulk crystal in our DFT code, 2 runs (4 to 20 atoms): 12 to 26 s each on 16 vCPUs (AMD EPYC, Intel Xeon).", "r²SCAN+rVV10 relaxation of a slab in our DFT code, 3 runs (60 to 192 atoms): 52 to 3,347 s each on 16 vCPUs (AMD EPYC, Intel Xeon).", "r²SCAN+rVV10 single point of a slab in our DFT code (192 atoms): 421 s on 60 vCPUs (Intel Xeon).", "r²SCAN+rVV10 single point of a slab in our DFT code, 2 runs (60 to 132 atoms): 47 to 125 s each on 16 vCPUs (AMD EPYC, Intel Xeon)."]}